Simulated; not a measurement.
{"material": "C2/m AlWO₄(20-1) on P6₃/mmc WS₂(0001)", "family": "junctions of semiconductors and insulators", "design": {"substrate": "WS2", "film": "AlWO4", "fit": 1}, "method": "One abrupt interface between two stoichiometric slabs in vacuum, at 0 K, with the film strained to the substrate. Indices are on the axes of each space group's standard setting. Each crystal was relaxed beforehand in r²SCAN+rVV10 in VASP. The learned potential PET-MAD ranked its faces and endings, and with D3 chose the arrangement, and but for magnetic metals and some other magnets set the film's thinning and inner displacements and each slab's far face, which DFT holds as they are. r²SCAN+rVV10 in our DFT code (PAW, 480 eV, dipole correction) relaxed up to 6 Å on each side of the interface, and the same atoms of each slab alone, for up to three pairs of endings. The values are those of the pair with the highest work of separation less the cost of its two cuts, which is the potential's less what the bare slabs gain in DFT. Band edges are those of the unstrained bulk crystals in HSE06, plus any spin–orbit shift from r²SCAN in VASP, lined up by the atoms' potentials in each slab's middle, and followed to the interface along any field there.", "check_against_measurements": {"summary": "The valence offsets were compared with published measurements on 103 pairs, whatever face was measured, and the conduction offsets on 40, many of them derived from measured gaps. They were 0.91 and 0.93 eV off (root mean square). Half of the valence offsets were within 0.38 eV, but 19 missed by over 1 eV, and the worst by 3.9 eV. Sorted afterwards, those with a face that is said to be made neutral by a partly filled plane, or with a warning of a field, did no better than predicting no change, and those with a gap of over 6 eV were about 1.2 eV off. The work and the dipole are unchecked. About a fifth of the library was added after this comparison: most of its magnets, ordered alloys and semimetals, every crystal of over 24 atoms, and those with Pr, Nd or a noble gas.", "properties": {"valence offset": {"bar": "missed, with a mean error in a change of 0.92 eV, against a bar of 0.35 and 1.76 for predicting no change", "least_change_taken_as_resolved": "0.95 eV"}, "conduction offset": {"bar": "missed, with a mean error in a change of 0.70 eV, against a bar of 0.35 and 1.42 for predicting no change", "least_change_taken_as_resolved": "0.95 eV"}}}, "warnings": ["Nothing tests how far the two crystals would react in time, or whether this interface could be grown. Other faces, endings or oxygen contents can give very different values."], "caution": "Some of these results are doubtful; see the notes after them.", "substrate": {"formula": "WS2", "space_group": "P6_3/mmc", "lattice_lengths_A": [3.167, 3.167, 12.419], "face": "(0001)", "cells_in_the_ending": 1, "outer_planes_before_relaxing": "S, W at 1.6 Å", "on_the_relaxed_bare_face": "each element's outermost atom lies at a depth of 0.0 Å for S and 1.6 Å for W", "hse06_gap_eV": 1.5, "r2scan_rvv10_gap_without_spin_orbit_coupling_eV": 1.11, "spin_orbit_coupling_included": true, "bare_ionisation_energy_eV": 5.45, "bare_electron_affinity_eV": 3.95}, "film": {"formula": "AlWO4", "space_group": "C2/m", "lattice_lengths_A": [9.084, 5.71, 4.547], "face": "(20-1)", "cells_in_the_ending": 1, "outer_planes_before_relaxing": "O₂, Al₂W₂O₄ at 1.5 Å, O₂ at 2.9 Å", "on_the_relaxed_bare_face": "each element's outermost atom lies at a depth of 0.0 Å for O, 1.4 Å for W and 1.6 Å for Al", "note": "The lattice lengths are the unstrained crystal's, and the bare levels the strained film's.", "hse06_gap_eV": 2.33, "r2scan_rvv10_gap_without_spin_orbit_coupling_eV": 1.41, "spin_orbit_coupling_included": true, "bare_ionisation_energy_eV": 7.75, "bare_electron_affinity_eV": 5.42}, "fit": "2 cells of AlWO₄(20-1) on 8 of WS₂(0001), with [010] along [1-100], in 69.5 Å² and 264 atoms; the film is strained by +0.5% and −3.9% in the plane and +1.8% along its normal", "values": {"valence_offset_eV": -1.62, "conduction_offset_eV": -0.8, "work_of_separation_J_per_m2": 0.32, "shortest_distance_across_A": 2.89, "interface_dipole_eV": 0.67, "alignment": "staggered (type II), with the lower conduction edge in AlWO₄ and the higher valence edge in WS₂"}, "standard_errors": {}, "definitions": {"valence_offset_eV": "The film's valence edge less the substrate's.", "conduction_offset_eV": "The film's conduction edge less the substrate's.", "work_of_separation_J_per_m2": "The energy to part the interface into two relaxed slabs, with the film still strained.", "shortest_distance_across_A": "The shortest distance between an atom of the substrate and one of the film.", "interface_dipole_eV": "How far joining raises the film's levels against the substrate's, from where a common vacuum level puts them."}, "search": ["the learned potential PET-MAD, with D3's dispersion, relaxed 32 placings, and has a work of separation of 0.33 J/m² for this one", "WS₂ ends, before relaxing and in one cell of its face, in S, W at 1.6 Å", "AlWO₄ ends, before relaxing and in one cell of its face, in O₂, Al₂W₂O₄ at 1.5 Å, O₂ at 2.9 Å"], "other_endings": [], "bonding": "shortest distance across 2.89 Å (O–S, the film's atom first); contacts within 1.17 times their covalent radii and 0.7 Å of both atoms' shortest: none", "structure": {"cell_A": [[0.0, 5.486, 0.0], [-12.67, 0.0, 0.0], [0.0, 0.0, 60.48]], "symbols": "S W S S W S S W S S W S S W S S W S S W S S W S S W S S W S S W S S W S S W S S W S S W S S W S S W S S W S S W S S W S S W S S W S S W S S W S S W S S W S S W S S W S S W S S W S S W S S W S O O Al O O W W O O Al O O O O Al O O W W O O Al O O O O Al O O W W O O Al O O O O Al O O W W O O Al O O O O Al O O W W O O Al O O O O Al O O W W O O Al O O O O Al O O W W O O Al O O O O Al O O W W O O Al O O O O Al O O W W O O Al O O O O Al O O W W O O Al O O O O Al O O W W O O Al O O O O Al O O W W O O Al O O O O Al O O W W O O Al O O O O Al O O W W O O Al O O", "substrate_atoms": 96, "positions_from_the_learned_potential_A": [[-7.92, 0.91, 6.67], [-9.5, 1.83, 8.24], [-7.92, 0.91, 9.8], [-9.5, 1.83, 12.85], [-7.92, 0.91, 14.41], [-9.5, 1.83, 15.97], [-7.92, 0.91, 19.06], [-9.5, 1.83, 20.62], [-7.92, 0.91, 22.18], [-9.49, 5.49, 25.2], [-7.9, 4.57, 26.75], [-9.48, 5.49, 28.32], [-9.5, 3.66, 6.67], [-11.09, 4.57, 8.24], [-9.5, 3.66, 9.8], [-11.09, 4.57, 12.85], [-9.5, 3.66, 14.41], [-11.09, 4.57, 15.97], [-9.5, 3.66, 19.06], [-11.09, 4.57, 20.62], [-9.5, 3.66, 22.18], [-11.07, 2.74, 25.2], [-9.49, 1.83, 26.76], [-11.08, 2.74, 28.32], [-4.75, 0.91, 6.67], [-6.34, 1.83, 8.24], [-4.75, 0.91, 9.8], [-6.33, 1.83, 12.85], [-4.75, 0.91, 14.41], [-6.33, 1.83, 15.97], [-4.75, 0.91, 19.06], [-6.33, 1.83, 20.62], [-4.75, 0.91, 22.18], [-6.32, 5.48, 25.19], [-4.73, 4.57, 26.75], [-6.31, 5.48, 28.3], [-6.33, 3.66, 6.67], [-7.92, 4.57, 8.24], [-6.33, 3.66, 9.8], [-7.92, 4.57, 12.85], [-6.33, 3.66, 14.41], [-7.92, 4.57, 15.97], [-6.33, 3.66, 19.06], [-7.92, 4.57, 20.62], [-6.33, 3.66, 22.18], [-7.9, 2.74, 25.19], [-6.32, 1.83, 26.75], [-7.9, 2.75, 28.3], [-1.58, 0.91, 6.67], [-3.17, 1.83, 8.24], [-1.58, 0.91, 9.8], [-3.17, 1.83, 12.85], [-1.58, 0.91, 14.41], [-3.17, 1.83, 15.97], [-1.58, 0.91, 19.06], [-3.17, 1.83, 20.62], [-1.58, 0.91, 22.18], [-3.15, 5.48, 25.19], [-1.57, 4.57, 26.75], [-3.15, 5.48, 28.32], [-3.17, 3.66, 6.67], [-4.75, 4.57, 8.24], [-3.17, 3.66, 9.8], [-4.75, 4.57, 12.85], [-3.17, 3.66, 14.41], [-4.75, 4.57, 15.97], [-3.17, 3.66, 19.06], [-4.75, 4.57, 20.62], [-3.17, 3.66, 22.18], [-4.74, 2.74, 25.19], [-3.16, 1.82, 26.75], [-4.74, 2.74, 28.32], [-11.08, 0.91, 6.67], [-0.0, 1.83, 8.24], [-11.09, 0.91, 9.8], [-12.67, 1.83, 12.85], [-11.09, 0.91, 14.41], [-12.67, 1.83, 15.97], [-11.09, 0.91, 19.06], [-12.67, 1.83, 20.62], [-11.09, 0.91, 22.18], [-12.65, 5.48, 25.19], [-11.07, 4.57, 26.76], [-12.65, 0.0, 28.3], [-12.67, 3.66, 6.67], [-1.58, 4.57, 8.24], [-12.67, 3.66, 9.8], [-1.58, 4.57, 12.85], [-0.0, 3.66, 14.41], [-1.58, 4.57, 15.97], [-0.0, 3.66, 19.06], [-1.58, 4.57, 20.62], [-0.0, 3.66, 22.18], [-1.57, 2.74, 25.19], [-12.66, 1.83, 26.75], [-1.57, 2.73, 28.3], [-0.72, 1.33, 53.81], [-0.79, 4.08, 53.62], [-3.9, 4.08, 52.18], [-2.73, 2.68, 52.41], [-2.73, 5.48, 52.41], [-0.76, 2.63, 52.39], [-0.76, 0.04, 52.39], [-5.12, 2.72, 52.41], [-5.12, 5.43, 52.41], [-3.95, 1.33, 52.05], [-0.73, 4.08, 51.0], [-0.77, 1.33, 50.9], [-3.9, 4.07, 50.41], [-3.94, 1.33, 50.26], [-7.05, 1.33, 49.03], [-5.83, 5.42, 48.97], [-5.83, 2.73, 48.96], [-3.92, 5.34, 48.9], [-3.92, 2.81, 48.9], [-2.0, 2.73, 48.96], [-2.0, 5.42, 48.96], [-0.79, 1.33, 48.87], [-3.9, 1.33, 47.57], [-3.94, 4.08, 47.41], [-7.05, 1.33, 47.09], [-0.77, 1.33, 46.93], [-3.88, 1.33, 45.67], [-2.65, 5.42, 45.59], [-2.66, 2.74, 45.59], [-0.75, 5.34, 45.59], [-0.74, 2.8, 45.58], [-5.17, 5.47, 45.58], [-5.17, 2.68, 45.58], [-3.95, 4.08, 45.5], [-0.73, 1.33, 44.24], [-0.77, 4.08, 44.08], [-3.88, 1.33, 43.76], [-3.93, 4.08, 43.6], [-7.04, 4.08, 42.34], [-5.81, 2.68, 42.26], [-5.82, 5.48, 42.25], [-3.91, 2.6, 42.25], [-3.91, 0.06, 42.25], [-2.0, 5.47, 42.24], [-2.0, 2.68, 42.25], [-0.78, 4.08, 42.16], [-3.89, 4.07, 40.9], [-3.93, 1.33, 40.74], [-7.04, 4.07, 40.43], [-0.76, 4.08, 40.27], [-3.87, 4.08, 39.0], [-2.64, 2.68, 38.93], [-2.65, 5.48, 38.92], [-0.74, 2.6, 38.92], [-0.74, 0.06, 38.92], [-5.17, 2.73, 38.91], [-5.16, 5.42, 38.91], [-3.94, 1.33, 38.83], [-7.06, 1.33, 37.57], [-0.76, 1.33, 37.41], [-3.87, 4.07, 37.09], [-3.92, 1.33, 36.93], [-7.04, 1.33, 35.64], [-5.82, 5.42, 35.55], [-5.82, 2.73, 35.55], [-3.9, 5.34, 35.6], [-3.91, 2.81, 35.6], [-1.99, 2.73, 35.54], [-1.99, 5.42, 35.54], [-0.77, 1.33, 35.47], [-3.88, 1.33, 34.24], [-3.93, 4.08, 34.09], [-7.05, 1.33, 33.65], [-0.75, 1.33, 33.52], [-3.86, 1.33, 32.45], [-2.7, 5.43, 32.1], [-2.7, 2.72, 32.09], [-0.72, 5.35, 32.14], [-0.72, 2.8, 32.14], [-5.09, 5.48, 32.08], [-5.1, 2.67, 32.09], [-3.92, 4.08, 32.31], [-7.03, 4.08, 30.9], [-0.76, 4.08, 30.7], [-7.06, 4.07, 53.81], [-7.12, 1.33, 53.62], [-10.23, 1.33, 52.18], [-9.06, 5.42, 52.41], [-9.06, 2.73, 52.41], [-7.09, 5.37, 52.39], [-7.09, 2.78, 52.39], [-11.45, 5.46, 52.41], [-11.46, 2.69, 52.41], [-10.28, 4.08, 52.05], [-7.07, 1.33, 51.0], [-7.11, 4.07, 50.9], [-10.23, 1.33, 50.41], [-10.27, 4.08, 50.26], [-0.72, 4.07, 49.03], [-12.17, 2.67, 48.97], [-12.17, 5.48, 48.96], [-10.25, 2.59, 48.9], [-10.25, 0.07, 48.9], [-8.34, 5.47, 48.96], [-8.34, 2.68, 48.96], [-7.12, 4.08, 48.87], [-10.23, 4.07, 47.57], [-10.27, 1.33, 47.41], [-0.72, 4.07, 47.09], [-7.1, 4.08, 46.93], [-10.21, 4.08, 45.67], [-8.99, 2.68, 45.59], [-8.99, 5.48, 45.59], [-7.08, 2.6, 45.59], [-7.08, 0.06, 45.58], [-11.51, 2.73, 45.58], [-11.5, 5.42, 45.58], [-10.28, 1.33, 45.5], [-7.06, 4.07, 44.24], [-7.1, 1.33, 44.08], [-10.22, 4.07, 43.76], [-10.26, 1.33, 43.6], [-0.71, 1.33, 42.34], [-12.15, 5.42, 42.26], [-12.16, 2.74, 42.25], [-10.25, 5.34, 42.25], [-10.24, 2.8, 42.25], [-8.34, 2.73, 42.24], [-8.33, 5.42, 42.25], [-7.11, 1.33, 42.16], [-10.23, 1.33, 40.9], [-10.27, 4.08, 40.74], [-0.71, 1.33, 40.43], [-7.09, 1.33, 40.27], [-10.21, 1.33, 39.0], [-8.98, 5.42, 38.93], [-8.99, 2.74, 38.92], [-7.08, 5.34, 38.92], [-7.07, 2.8, 38.92], [-11.5, 5.47, 38.91], [-11.5, 2.68, 38.91], [-10.28, 4.08, 38.83], [-0.72, 4.07, 37.57], [-7.1, 4.08, 37.41], [-10.21, 1.33, 37.09], [-10.26, 4.08, 36.93], [-0.7, 4.08, 35.64], [-12.15, 2.68, 35.55], [-12.15, 5.47, 35.55], [-10.24, 2.59, 35.6], [-10.24, 0.07, 35.6], [-8.33, 5.48, 35.54], [-8.33, 2.68, 35.54], [-7.11, 4.08, 35.47], [-10.22, 4.08, 34.24], [-10.26, 1.33, 34.09], [-0.71, 4.08, 33.65], [-7.08, 4.08, 33.52], [-10.2, 4.08, 32.45], [-9.03, 2.69, 32.09], [-9.03, 5.46, 32.1], [-7.06, 2.61, 32.14], [-7.06, 0.05, 32.14], [-11.43, 2.74, 32.09], [-11.43, 5.42, 32.08], [-10.26, 1.34, 32.31], [-0.71, 1.34, 30.91], [-7.13, 1.33, 30.7]], "relaxed_positions_A": [[-7.92, 0.91, 6.67], [-9.5, 1.83, 8.24], [-7.92, 0.91, 9.8], [-9.5, 1.83, 12.85], [-7.92, 0.91, 14.41], [-9.5, 1.83, 15.97], [-7.92, 0.91, 19.06], [-9.5, 1.83, 20.62], [-7.92, 0.91, 22.18], [-9.5, 5.48, 25.28], [-7.91, 4.57, 26.84], [-9.49, 5.48, 28.41], [-9.5, 3.66, 6.67], [-11.09, 4.57, 8.24], [-9.5, 3.66, 9.8], [-11.09, 4.57, 12.85], [-9.5, 3.66, 14.41], [-11.09, 4.57, 15.97], [-9.5, 3.66, 19.06], [-11.09, 4.57, 20.62], [-9.5, 3.66, 22.18], [-11.08, 2.73, 25.28], [-9.5, 1.82, 26.84], [-11.08, 2.73, 28.41], [-4.75, 0.91, 6.67], [-6.34, 1.83, 8.24], [-4.75, 0.91, 9.8], [-6.33, 1.83, 12.85], [-4.75, 0.91, 14.41], [-6.33, 1.83, 15.97], [-4.75, 0.91, 19.06], [-6.33, 1.83, 20.62], [-4.75, 0.91, 22.18], [-6.32, 5.48, 25.28], [-4.74, 4.57, 26.84], [-6.32, 5.49, 28.39], [-6.33, 3.66, 6.67], [-7.92, 4.57, 8.24], [-6.33, 3.66, 9.8], [-7.92, 4.57, 12.85], [-6.33, 3.66, 14.41], [-7.92, 4.57, 15.97], [-6.33, 3.66, 19.06], [-7.92, 4.57, 20.62], [-6.33, 3.66, 22.18], [-7.92, 2.74, 25.28], [-6.33, 1.83, 26.84], [-7.92, 2.75, 28.39], [-1.58, 0.91, 6.67], [-3.17, 1.83, 8.24], [-1.58, 0.91, 9.8], [-3.17, 1.83, 12.85], [-1.58, 0.91, 14.41], [-3.17, 1.83, 15.97], [-1.58, 0.91, 19.06], [-3.17, 1.83, 20.62], [-1.58, 0.91, 22.18], [-3.16, 5.47, 25.28], [-1.58, 4.56, 26.84], [-3.16, 5.47, 28.41], [-3.17, 3.66, 6.67], [-4.75, 4.57, 8.24], [-3.17, 3.66, 9.8], [-4.75, 4.57, 12.85], [-3.17, 3.66, 14.41], [-4.75, 4.57, 15.97], [-3.17, 3.66, 19.06], [-4.75, 4.57, 20.62], [-3.17, 3.66, 22.18], [-4.75, 2.74, 25.28], [-3.16, 1.82, 26.84], [-4.74, 2.74, 28.41], [-11.08, 0.91, 6.67], [-0.0, 1.83, 8.24], [-11.09, 0.91, 9.8], [-12.67, 1.83, 12.85], [-11.09, 0.91, 14.41], [-12.67, 1.83, 15.97], [-11.09, 0.91, 19.06], [-12.67, 1.83, 20.62], [-11.09, 0.91, 22.18], [-12.66, 5.47, 25.28], [-11.08, 4.56, 26.84], [-12.66, -0.01, 28.39], [-12.67, 3.66, 6.67], [-1.58, 4.57, 8.24], [-12.67, 3.66, 9.8], [-1.58, 4.57, 12.85], [0.0, 3.66, 14.41], [-1.58, 4.57, 15.97], [0.0, 3.66, 19.06], [-1.58, 4.57, 20.62], [0.0, 3.66, 22.18], [-1.58, 2.73, 25.27], [-12.67, 1.81, 26.84], [-1.58, 2.72, 28.39], [-0.75, 1.33, 53.92], [-0.82, 4.08, 53.74], [-3.92, 4.08, 52.3], [-2.75, 2.68, 52.53], [-2.75, 5.48, 52.53], [-0.78, 2.63, 52.51], [-0.78, 0.04, 52.51], [-5.15, 2.72, 52.53], [-5.15, 5.44, 52.52], [-3.98, 1.34, 52.16], [-0.76, 4.08, 51.12], [-0.8, 1.34, 51.01], [-3.92, 4.08, 50.53], [-3.96, 1.34, 50.38], [-7.08, 1.34, 49.15], [-5.86, 5.42, 49.09], [-5.86, 2.74, 49.08], [-3.94, 5.34, 49.02], [-3.95, 2.82, 49.01], [-2.03, 2.73, 49.08], [-2.03, 5.43, 49.08], [-0.81, 1.34, 48.98], [-3.93, 1.33, 47.69], [-3.97, 4.08, 47.53], [-7.08, 1.33, 47.21], [-0.79, 1.34, 47.05], [-3.9, 1.34, 45.79], [-2.68, 5.42, 45.71], [-2.69, 2.74, 45.71], [-0.78, 5.35, 45.7], [-0.77, 2.81, 45.7], [-5.2, 5.48, 45.69], [-5.19, 2.68, 45.7], [-3.98, 4.08, 45.62], [-0.76, 1.33, 44.35], [-0.8, 4.08, 44.19], [-3.91, 1.33, 43.88], [-3.96, 4.08, 43.72], [-7.07, 4.08, 42.45], [-5.84, 2.68, 42.38], [-5.85, 5.48, 42.37], [-3.94, 2.6, 42.37], [-3.93, 0.07, 42.37], [-2.03, 5.48, 42.36], [-2.02, 2.68, 42.36], [-0.8, 4.08, 42.28], [-3.92, 4.08, 41.02], [-3.96, 1.34, 40.86], [-7.07, 4.08, 40.54], [-0.78, 4.08, 40.38], [-3.9, 4.08, 39.12], [-2.67, 2.68, 39.04], [-2.68, 5.48, 39.04], [-0.77, 2.6, 39.04], [-0.76, 0.07, 39.03], [-5.19, 2.74, 39.03], [-5.19, 5.42, 39.03], [-3.97, 1.34, 38.95], [-7.08, 1.33, 37.69], [-0.79, 1.34, 37.53], [-3.9, 4.08, 37.21], [-3.95, 1.34, 37.05], [-7.08, 1.34, 35.74], [-5.83, 5.44, 35.68], [-5.84, 2.72, 35.68], [-3.93, 5.34, 35.72], [-3.93, 2.82, 35.72], [-2.03, 2.73, 35.67], [-2.03, 5.44, 35.67], [-0.78, 1.34, 35.56], [-3.92, 1.34, 34.38], [-3.95, 4.08, 34.21], [-7.06, 1.33, 33.78], [-0.75, 1.35, 33.66], [-3.81, 1.34, 32.58], [-2.65, 5.46, 32.28], [-2.65, 2.71, 32.27], [-0.66, 5.36, 32.26], [-0.65, 2.82, 32.26], [-5.05, 5.48, 32.19], [-5.05, 2.67, 32.2], [-3.85, 4.08, 32.41], [-6.9, 4.07, 31.02], [-1.03, 4.1, 30.87], [-7.08, 4.08, 53.92], [-7.15, 1.34, 53.74], [-10.26, 1.34, 52.3], [-9.09, 5.42, 52.53], [-9.09, 2.74, 52.53], [-7.12, 5.37, 52.51], [-7.12, 2.78, 52.51], [-11.48, 5.46, 52.53], [-11.48, 2.7, 52.52], [-10.31, 4.08, 52.16], [-7.09, 1.34, 51.12], [-7.13, 4.08, 51.01], [-10.26, 1.34, 50.53], [-10.3, 4.08, 50.38], [-0.74, 4.08, 49.15], [-12.19, 2.68, 49.09], [-12.2, 5.48, 49.08], [-10.28, 2.6, 49.02], [-10.28, 0.08, 49.01], [-8.36, 5.48, 49.08], [-8.36, 2.68, 49.08], [-7.15, 4.08, 48.98], [-10.26, 4.08, 47.69], [-10.3, 1.34, 47.53], [-0.74, 4.08, 47.21], [-7.13, 4.08, 47.05], [-10.24, 4.08, 45.79], [-9.01, 2.68, 45.71], [-9.02, 5.48, 45.71], [-7.11, 2.6, 45.7], [-7.11, 0.07, 45.7], [-11.54, 2.74, 45.69], [-11.53, 5.42, 45.7], [-10.31, 1.34, 45.62], [-7.09, 4.08, 44.35], [-7.13, 1.34, 44.19], [-10.24, 4.08, 43.88], [-10.29, 1.34, 43.72], [-0.73, 1.34, 42.45], [-12.18, 5.42, 42.38], [-12.19, 2.74, 42.37], [-10.27, 5.35, 42.37], [-10.27, 2.81, 42.37], [-8.37, 2.74, 42.36], [-8.36, 5.42, 42.36], [-7.14, 1.34, 42.28], [-10.25, 1.33, 41.02], [-10.29, 4.08, 40.86], [-0.74, 1.33, 40.54], [-7.12, 1.34, 40.38], [-10.23, 1.34, 39.12], [-9.01, 5.42, 39.04], [-9.01, 2.74, 39.04], [-7.1, 5.35, 39.04], [-7.1, 2.81, 39.03], [-11.53, 5.48, 39.03], [-11.52, 2.68, 39.03], [-10.3, 4.08, 38.95], [-0.75, 4.08, 37.69], [-7.12, 4.08, 37.53], [-10.23, 1.33, 37.21], [-10.28, 4.08, 37.05], [-0.74, 4.08, 35.74], [-12.17, 2.7, 35.69], [-12.17, 5.47, 35.68], [-10.27, 2.6, 35.72], [-10.27, 0.07, 35.72], [-8.36, 5.47, 35.67], [-8.36, 2.69, 35.67], [-7.12, 4.08, 35.56], [-10.25, 4.08, 34.38], [-10.29, 1.34, 34.21], [-0.73, 4.09, 33.79], [-7.09, 4.07, 33.65], [-10.14, 4.08, 32.58], [-8.99, 2.71, 32.27], [-8.99, 5.44, 32.28], [-6.99, 2.6, 32.25], [-6.99, 0.05, 32.26], [-11.38, 2.74, 32.2], [-11.38, 5.42, 32.2], [-10.18, 1.34, 32.41], [-0.57, 1.35, 31.02], [-7.38, 1.32, 30.87]], "largest_force_eV_per_A": 0.056}, "notes_on_the_results": {"warnings": ["Alone, the slab of AlWO₄ has states deep in its gap, as a face that isn't fully reconstructed does. Its bare levels, the dipole and the work may therefore be far from a real surface's, and so may the line-up where the crystals hardly bond.", "The joined cell has rearranged, moving an atom of S in WS₂ by 1.9 Å, and another search could end elsewhere.", "Alone, the slab of WS₂ has rearranged, moving an atom of S by 1.8 Å, much as in the joined cell. Its bare levels are that slab's, and the work is measured against it."]}, "run_times": ["structure search with the learned potential PET-MAD and D3 (264 atoms): 525 s on 16 vCPUs (Intel Xeon).", "r²SCAN+rVV10 potentials and edges of a bulk crystal in our DFT code, 2 runs (6 to 12 atoms): 7 s each on 16 vCPUs (AMD EPYC, Intel Xeon).", "HSE06 band edges of a bulk crystal in our DFT code, 2 runs (6 to 12 atoms): 10 to 13 s each on 16 vCPUs (AMD EPYC).", "r²SCAN+rVV10 relaxation of a slab in our DFT code, 3 runs (96 to 264 atoms): 130 to 3,111 s each on 16 vCPUs (Intel Xeon).", "r²SCAN+rVV10 single point of a slab in our DFT code, 3 runs (96 to 264 atoms): 52 to 315 s each on 16 vCPUs (Intel Xeon)."]}